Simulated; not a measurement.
{"material": "P6₃/mmc BN(0001) on P3₁21 Se(10-10)", "family": "junctions of semiconductors and insulators", "design": {"substrate": "Se", "film": "BN", "fit": 1}, "method": "One abrupt interface between two stoichiometric slabs in vacuum, at 0 K, with the film strained to the substrate. Indices are on the axes of each space group's standard setting. Each crystal was relaxed beforehand in r²SCAN+rVV10 in VASP. The learned potential PET-MAD ranked its faces and endings, and with D3 chose the arrangement, and but for magnetic metals and some other magnets set the film's thinning and inner displacements and each slab's far face, which DFT holds as they are. r²SCAN+rVV10 in our DFT code (PAW, 480 eV, dipole correction) relaxed up to 6 Å on each side of the interface, and the same atoms of each slab alone, for up to three pairs of endings. The values are those of the pair with the highest work of separation less the cost of its two cuts, which is the potential's less what the bare slabs gain in DFT. Band edges are those of the unstrained bulk crystals in HSE06, plus any spin–orbit shift from r²SCAN in VASP, lined up by the atoms' potentials in each slab's middle, and followed to the interface along any field there.", "check_against_measurements": {"summary": "The valence offsets were compared with published measurements on 103 pairs, whatever face was measured, and the conduction offsets on 40, many of them derived from measured gaps. They were 0.91 and 0.93 eV off (root mean square). Half of the valence offsets were within 0.38 eV, but 19 missed by over 1 eV, and the worst by 3.9 eV. Sorted afterwards, those with a face that is said to be made neutral by a partly filled plane, or with a warning of a field, did no better than predicting no change, and those with a gap of over 6 eV were about 1.2 eV off. The work and the dipole are unchecked. About a fifth of the library was added after this comparison: most of its magnets, ordered alloys and semimetals, every crystal of over 24 atoms, and those with Pr, Nd or a noble gas.", "properties": {"valence offset": {"bar": "missed, with a mean error in a change of 0.92 eV, against a bar of 0.35 and 1.76 for predicting no change", "least_change_taken_as_resolved": "0.95 eV"}, "conduction offset": {"bar": "missed, with a mean error in a change of 0.70 eV, against a bar of 0.35 and 1.42 for predicting no change", "least_change_taken_as_resolved": "0.95 eV"}}}, "warnings": ["Nothing tests how far the two crystals would react in time, or whether this interface could be grown. Other faces, endings or oxygen contents can give very different values."], "substrate": {"formula": "Se", "space_group": "P3_121", "lattice_lengths_A": [4.312, 4.312, 5.031], "face": "(10-10)", "cells_in_the_ending": 1, "outer_planes_before_relaxing": "Se, Se at 0.9 Å, Se at 1.7 Å", "hse06_gap_eV": 1.57, "r2scan_rvv10_gap_without_spin_orbit_coupling_eV": 1.09, "spin_orbit_coupling_included": true, "bare_ionisation_energy_eV": 5.42, "bare_electron_affinity_eV": 3.85}, "film": {"formula": "BN", "space_group": "P6_3/mmc", "lattice_lengths_A": [2.502, 2.502, 6.471], "face": "(0001)", "cells_in_the_ending": 1, "outer_planes_before_relaxing": "BN, BN at 3.2 Å", "on_the_relaxed_bare_face": "each element's outermost atom lies at a depth of 0.0 Å for B and 0.0 Å for N", "note": "The lattice lengths are the unstrained crystal's, and the bare levels the strained film's.", "hse06_gap_eV": 5.52, "r2scan_rvv10_gap_without_spin_orbit_coupling_eV": 4.72, "spin_orbit_coupling_included": false, "bare_ionisation_energy_eV": 6.6, "bare_electron_affinity_eV": 1.09}, "fit": "4 cells of BN(0001) on 1 of Se(10-10), with [1-100] along [1-210], in 21.7 Å² and 66 atoms; the film is strained by +0.5% and −0.5% in the plane and +0.4% along its normal", "values": {"valence_offset_eV": -1.32, "conduction_offset_eV": 2.62, "work_of_separation_J_per_m2": 0.27, "shortest_distance_across_A": 3.45, "interface_dipole_eV": -0.14, "alignment": "straddling (type I), with the lower conduction edge in Se and the higher valence edge in Se"}, "standard_errors": {}, "definitions": {"valence_offset_eV": "The film's valence edge less the substrate's.", "conduction_offset_eV": "The film's conduction edge less the substrate's.", "work_of_separation_J_per_m2": "The energy to part the interface into two relaxed slabs, with the film still strained.", "shortest_distance_across_A": "The shortest distance between an atom of the substrate and one of the film.", "interface_dipole_eV": "How far joining raises the film's levels against the substrate's, from where a common vacuum level puts them."}, "search": ["the learned potential PET-MAD, with D3's dispersion, relaxed 32 placings, and has a work of separation of 0.27 J/m² for this one", "Se ends, before relaxing and in one cell of its face, in Se, Se at 0.9 Å, Se at 1.7 Å", "BN ends, before relaxing and in one cell of its face, in BN, BN at 3.2 Å"], "other_endings": [], "bonding": "shortest distance across 3.45 Å (B–Se, the film's atom first); contacts within 1.17 times their covalent radii and 0.7 Å of both atoms' shortest: none", "structure": {"cell_A": [[4.312, 0.0, 0.0], [0.0, 5.031, 0.0], [0.0, 0.0, 53.76]], "symbols": "Se Se Se Se Se Se Se Se Se Se Se Se Se Se Se Se Se Se B N B N B N B N B N B N B N B N B N B N B N B N B N B N B N B N B N B N B N B N B N B N B N B N", "substrate_atoms": 18, "positions_from_the_learned_potential_A": [[2.6, 4.93, 6.64], [1.18, 1.6, 7.42], [2.62, 3.26, 8.34], [0.46, 5.02, 10.52], [3.33, 1.68, 11.37], [0.49, 3.35, 12.22], [2.65, 0.0, 14.25], [1.17, 1.68, 15.1], [2.65, 3.35, 15.95], [0.49, 0.0, 17.99], [3.33, 1.68, 18.84], [0.49, 3.35, 19.69], [2.65, 0.0, 21.72], [1.19, 1.68, 22.58], [2.63, 3.37, 23.42], [0.51, 0.08, 25.57], [3.4, 1.74, 26.51], [0.53, 3.45, 27.25], [3.87, 2.47, 47.12], [3.15, 3.73, 47.12], [3.13, 3.71, 43.8], [3.85, 2.46, 43.8], [3.86, 2.47, 40.42], [3.14, 3.73, 40.42], [3.14, 3.73, 37.17], [3.86, 2.47, 37.17], [3.85, 2.47, 33.81], [3.14, 3.72, 33.81], [3.13, 3.71, 30.48], [3.85, 2.45, 30.48], [3.87, 4.98, 47.12], [3.15, 1.21, 47.12], [3.13, 1.2, 43.8], [3.85, 4.97, 43.8], [3.86, 4.99, 40.42], [3.14, 1.22, 40.42], [3.14, 1.21, 37.17], [3.86, 4.99, 37.17], [3.85, 4.98, 33.81], [3.14, 1.21, 33.81], [3.13, 1.2, 30.47], [3.85, 4.97, 30.49], [1.71, 3.73, 47.12], [1.0, 4.98, 47.12], [0.98, 4.97, 43.8], [1.69, 3.71, 43.8], [1.7, 3.73, 40.42], [0.98, 4.99, 40.42], [0.98, 4.99, 37.17], [1.7, 3.73, 37.17], [1.7, 3.73, 33.81], [0.98, 4.98, 33.81], [0.98, 4.97, 30.48], [1.69, 3.71, 30.49], [1.71, 1.21, 47.12], [1.0, 2.47, 47.12], [0.98, 2.46, 43.8], [1.69, 1.2, 43.8], [1.7, 1.22, 40.42], [0.98, 2.47, 40.42], [0.98, 2.47, 37.17], [1.7, 1.21, 37.17], [1.7, 1.21, 33.8], [0.98, 2.47, 33.81], [0.98, 2.45, 30.48], [1.69, 1.2, 30.47]], "relaxed_positions_A": [[2.6, 4.93, 6.64], [1.18, 1.6, 7.42], [2.62, 3.26, 8.34], [0.46, 5.02, 10.52], [3.33, 1.68, 11.37], [0.49, 3.35, 12.22], [2.65, 0.0, 14.25], [1.17, 1.68, 15.1], [2.65, 3.35, 15.95], [0.49, 0.0, 17.99], [3.33, 1.68, 18.84], [0.49, 3.35, 19.69], [2.65, 0.0, 21.72], [1.18, 1.68, 22.58], [2.64, 3.36, 23.43], [0.5, 0.04, 25.52], [3.36, 1.72, 26.43], [0.48, 3.42, 27.22], [3.85, 2.47, 47.01], [3.13, 3.72, 47.01], [3.11, 3.71, 43.69], [3.83, 2.45, 43.69], [3.84, 2.47, 40.32], [3.12, 3.73, 40.32], [3.12, 3.73, 37.07], [3.84, 2.47, 37.07], [3.86, 2.47, 33.78], [3.14, 3.72, 33.78], [3.14, 3.72, 30.49], [3.85, 2.47, 30.49], [3.85, 4.98, 47.01], [3.13, 1.21, 47.01], [3.11, 1.2, 43.69], [3.83, 4.97, 43.69], [3.84, 4.99, 40.32], [3.12, 1.21, 40.32], [3.12, 1.21, 37.07], [3.84, 4.98, 37.07], [3.86, 4.98, 33.78], [3.14, 1.21, 33.78], [3.14, 1.21, 30.48], [3.85, 4.98, 30.49], [1.69, 3.72, 47.01], [0.98, 4.98, 47.01], [0.96, 4.97, 43.69], [1.67, 3.71, 43.69], [1.68, 3.73, 40.32], [0.96, 4.99, 40.32], [0.96, 4.98, 37.07], [1.68, 3.73, 37.07], [1.7, 3.72, 33.78], [0.99, 4.98, 33.78], [0.98, 4.98, 30.49], [1.7, 3.72, 30.5], [1.69, 1.21, 47.01], [0.98, 2.47, 47.01], [0.96, 2.45, 43.69], [1.67, 1.2, 43.69], [1.68, 1.21, 40.32], [0.96, 2.47, 40.32], [0.96, 2.47, 37.07], [1.68, 1.21, 37.07], [1.7, 1.21, 33.78], [0.99, 2.47, 33.78], [0.98, 2.46, 30.49], [1.7, 1.21, 30.48]], "largest_force_eV_per_A": 0.015}, "run_times": ["structure search with the learned potential PET-MAD and D3 (66 atoms): 208 s on 16 vCPUs (AMD EPYC).", "r²SCAN+rVV10 potentials and edges of a bulk crystal in our DFT code, 2 runs (3 to 4 atoms): 3 to 14 s each on 16 vCPUs (AMD EPYC, Intel Xeon).", "HSE06 band edges of a bulk crystal in our DFT code, 2 runs (3 to 4 atoms): 4 to 12 s each on 16 vCPUs (AMD EPYC).", "r²SCAN+rVV10 relaxation of a slab in our DFT code, 3 runs (18 to 66 atoms): 37 to 153 s each on 16 vCPUs (Intel Xeon).", "r²SCAN+rVV10 single point of a slab in our DFT code, 3 runs (18 to 66 atoms): 17 to 50 s each on 16 vCPUs (Intel Xeon)."]}